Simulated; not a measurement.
{"material": "P6₃/mmc PdTe(0001) on Fm-3m Mg₂Sn(111)", "family": "metals on semiconductors and insulators", "design": {"substrate": "Mg2Sn", "film": "PdTe", "fit": 1}, "method": "One abrupt interface between two stoichiometric slabs in vacuum, at 0 K, with the film strained to the substrate. Indices are on the axes of each space group's standard setting. Each crystal was relaxed beforehand in r²SCAN+rVV10 in VASP. The learned potential PET-MAD ranked its faces and endings, and with D3 chose the arrangement, and but for magnetic metals and some other magnets set the film's thinning and inner displacements and each slab's far face, which DFT holds as they are. r²SCAN+rVV10 in our DFT code (PAW, 480 eV, dipole correction) relaxed up to 6 Å on each side of the interface, and the same atoms of each slab alone, for up to three pairs of endings. The values are those of the pair with the highest work of separation less the cost of its two cuts, which is the potential's less what the bare slabs gain in DFT. Band edges are those of the unstrained bulk crystals in HSE06, plus any spin–orbit shift from r²SCAN in VASP, lined up by the atoms' potentials in each slab's middle, and followed to the interface along any field there.", "check_against_measurements": {"summary": "The barriers were compared with published measurements on 249 pairs, whatever face was measured and with a pair's two barriers related by its measured gap, and were 0.45 eV off for electrons and 0.53 for holes (root mean square), with the largest misses on wide gaps. Their differences between two substrates under one metal beat predicting none, though for electrons only narrowly without the gaps of over 5 eV, but those between two metals on one substrate didn't: they were 0.44 eV off against 0.38, though 70% of those measured at 0.2 eV or more had the right sign. The works were compared with those of 62 pairs, mostly from liquid drops on ceramics or glass and then raised by 28% (the median by which the solid metals' calculated surface energies exceed their liquids' measured surface tensions), and were 0.76 J/m² too high on average, most of all on nitrides, SiC and diamond, and their differences were worse than predicting none (1.04 against 0.54 J/m²). The dipole is unchecked. Where two metals' barriers were calculated to differ by 0.65 eV or more, the measured difference was typically a third of that, so a ranking of metals is the calculation's, and may not hold in real contacts. The 25 electron barriers that were calculated at 0.6 eV or less, with 1.5 eV or more for holes, were 0.5 eV too low on average. About a fifth of the library was added after this comparison: most of its magnets, ordered alloys and semimetals, every crystal of over 24 atoms, and those with Pr, Nd or a noble gas. Eleven electron barriers with those metals, seven of them Cr's, were then 0.77 eV off, or 0.43 without Cr on BN, which was 2.2 eV too low. Three more were stopped unfinished.", "properties": {"electron barrier": {"bar": "missed, with an error in a change of substrate of 0.63 eV, against a bar of 0.40 and 1.31 for predicting no change", "least_change_taken_as_resolved": "0.65 eV"}, "hole barrier": {"bar": "missed, with an error in a change of substrate of 0.80 eV, against a bar of 0.40 and 1.71 for predicting no change", "least_change_taken_as_resolved": "0.8 eV"}}, "failed": {"a barrier's change between two metals on one substrate": "an error of 0.44 eV, against a bar of 0.40 and 0.38 for predicting no change", "work of separation": "an error in a change of 1.04 J/m², against a bar of 0.45 and 0.54 for predicting no change"}}, "known_limit": "Against measurements of liquid metals on crystals with a gap, this method's works of separation did worse than predicting no change. They are those of ideal, clean faces, and can be many times the measured ones, above all on diamond, SiC and nitrides. Our DFT code often warns that a k-mesh, which is shifted off Γ, lacks the crystal's symmetry. For 107 bulk crystals with that warning, the HSE06 gaps were within 0.1 eV of VASP's. Its effect on the slabs is untested.", "warnings": ["Nothing tests how far the two crystals would react in time, or whether this interface could be grown. Other faces, endings or oxygen contents can give very different values."], "caution": "Some of these results are doubtful; see the notes after them.", "substrate": {"formula": "Mg2Sn", "space_group": "Fm-3m", "lattice_lengths_A": [6.737, 6.737, 6.737], "face": "(111)", "cells_in_the_ending": 1, "outer_planes_before_relaxing": "Mg, Sn at 1.0 Å, Mg at 1.9 Å", "on_the_relaxed_bare_face": "each element's outermost atom lies at a depth of 0.0 Å for Mg and 0.7 Å for Sn", "hse06_gap_eV": 0.04, "r2scan_rvv10_gap_without_spin_orbit_coupling_eV": 0.2, "spin_orbit_coupling_included": true, "bare_ionisation_energy_eV": 3.21, "bare_electron_affinity_eV": 3.17}, "film": {"formula": "PdTe", "space_group": "P6_3/mmc", "lattice_lengths_A": [4.17, 4.17, 5.708], "face": "(0001)", "cells_in_the_ending": 1, "outer_planes_before_relaxing": "Pd, Te at 1.4 Å, Pd at 2.9 Å", "on_the_relaxed_bare_face": "each element's outermost atom lies at a depth of 0.0 Å for Te and 0.1 Å for Pd", "note": "The lattice lengths are the unstrained crystal's, and the bare levels the strained film's.", "bare_work_function_eV": 4.8}, "fit": "4 cells of PdTe(0001) on 3 of Mg₂Sn(111), with [2-1-10] along [1-21], in 59.0 Å² and 94 atoms; the film is strained by −1.1% and −1.1% in the plane and +2.0% along its normal", "values": {"electron_barrier_eV": -0.09, "hole_barrier_eV": 0.13, "work_of_separation_J_per_m2": 1.87, "shortest_distance_across_A": 2.48, "interface_dipole_eV": 1.72}, "standard_errors": {"electron_barrier_eV": 0.2, "hole_barrier_eV": 0.2, "interface_dipole_eV": 0.2}, "definitions": {"electron_barrier_eV": "The substrate's conduction edge less the Fermi level.", "hole_barrier_eV": "The Fermi level less the substrate's valence edge.", "work_of_separation_J_per_m2": "The energy to part the interface into two relaxed slabs, with the film still strained.", "shortest_distance_across_A": "The shortest distance between an atom of the substrate and one of the film.", "interface_dipole_eV": "How far joining raises the film's levels against the substrate's, from where a common vacuum level puts them.", "standard_errors": "Rough allowances for tied endings, a field in a slab, charge in r²SCAN's bands or a semimetal's gap on the k-mesh. They aren't statistical, and leave out the method's own error."}, "search": ["the learned potential PET-MAD, with D3's dispersion, relaxed 32 placings of 2 pairs of endings, and has a work of separation of 1.86 J/m² for this one", "Mg₂Sn ends, before relaxing and in one cell of its face, in Mg, Sn at 1.0 Å, Mg at 1.9 Å", "PdTe ends, before relaxing and in one cell of its face, in Pd, Te at 1.4 Å, Pd at 2.9 Å"], "other_endings": ["in the same DFT with PdTe ending in Te, Pd at 1.4 Å, Te at 2.9 Å, which ranks 1.01 J/m² behind: electron barrier 0.17 eV, hole barrier −0.13 eV, dipole +1.55 eV and work of separation 0.87 J/m², with a bare work function of 4.89 eV for PdTe and Te–Mg nearest across (its joined cell's furthest atom, of Mg, moved 0.39 Å; less sure, for charge in r²SCAN's own bands and a negative barrier)"], "bonding": "shortest distance across 2.48 Å (Pd–Mg, the film's atom first); contacts within 1.17 times their covalent radii and 0.7 Å of both atoms' shortest: Pd–Mg 27.1 per nm² at 2.48–3.19 Å, Pd–Sn 13.6 per nm² at 2.59–3.15 Å, Te–Mg 8.5 per nm² at 2.82–3.13 Å", "structure": {"cell_A": [[0.0, 8.252, 0.0], [-7.146, -4.126, 0.0], [0.0, 0.0, 50.4]], "symbols": "Mg Sn Mg Mg Sn Mg Mg Sn Mg Mg Sn Mg Mg Sn Mg Mg Sn Mg Mg Sn Mg Mg Sn Mg Mg Sn Mg Mg Sn Mg Mg Sn Mg Mg Sn Mg Mg Sn Mg Mg Sn Mg Mg Sn Mg Mg Sn Mg Mg Sn Mg Mg Sn Mg Te Pd Te Pd Te Pd Te Pd Te Pd Te Pd Te Pd Te Pd Te Pd Te Pd Te Pd Te Pd Te Pd Te Pd Te Pd Te Pd Te Pd Te Pd Te Pd Te Pd", "substrate_atoms": 54, "positions_from_the_learned_potential_A": [[-4.76, -0.0, 7.42], [-2.38, 1.37, 8.07], [-4.76, 2.75, 9.16], [-2.38, 1.37, 11.04], [-4.76, 2.75, 12.04], [-4.76, 0.0, 13.02], [-4.76, 2.75, 14.96], [-4.76, 0.0, 15.93], [-2.38, 1.38, 16.91], [-4.76, 0.0, 18.85], [-2.38, 1.38, 19.82], [-4.76, 2.75, 20.8], [-2.38, 1.38, 22.74], [-4.76, 2.75, 23.71], [-4.79, 0.01, 24.78], [-4.6, 2.72, 26.53], [-4.85, 0.0, 27.86], [-2.43, 1.34, 29.27], [-7.14, 4.13, 7.42], [-4.76, 5.5, 8.07], [-7.14, -1.38, 9.16], [-4.76, 5.5, 11.04], [-7.15, -1.38, 12.04], [0.0, 0.0, 13.02], [-7.15, -1.38, 14.96], [0.0, 0.0, 15.93], [-4.76, -2.75, 16.91], [0.0, 0.0, 18.85], [-4.76, -2.75, 19.82], [-7.15, -1.38, 20.8], [-4.76, -2.75, 22.74], [-0.0, 2.75, 23.71], [-7.14, 4.09, 24.73], [-0.02, 2.69, 26.47], [-7.13, 3.97, 27.66], [-4.73, 5.52, 28.97], [-2.38, 4.13, 7.42], [-0.0, 5.5, 8.07], [-2.38, 6.87, 9.16], [-7.14, 1.37, 11.04], [-2.38, 6.88, 12.04], [-2.38, 4.13, 13.02], [-2.38, 6.88, 14.96], [-2.38, 4.13, 15.93], [-0.0, 5.5, 16.91], [-2.38, 4.13, 18.85], [0.0, 5.5, 19.82], [-2.38, 6.88, 20.8], [0.0, 5.5, 22.74], [-2.38, 6.88, 23.71], [-2.36, 4.15, 24.79], [-2.52, -1.39, 26.5], [-2.32, 4.16, 27.89], [-7.11, 1.28, 29.71], [-1.31, 7.16, 42.98], [-3.7, -1.09, 41.69], [-2.51, 0.97, 40.26], [-3.7, -1.09, 38.78], [-1.31, 7.17, 37.33], [-3.69, -1.09, 35.88], [-2.48, 1.0, 34.41], [-3.8, -1.01, 33.01], [-1.53, 6.96, 31.6], [-2.17, 6.83, 28.97], [-1.31, 3.03, 42.98], [-3.7, 3.03, 41.69], [-2.51, 5.1, 40.26], [-3.7, 3.04, 38.78], [-1.31, 3.04, 37.33], [-3.69, 3.04, 35.88], [-2.47, 5.08, 34.47], [-3.57, 3.07, 32.98], [-1.05, 2.9, 31.48], [-4.89, 2.66, 29.01], [-4.89, 5.1, 42.98], [-0.12, 0.97, 41.69], [-6.08, -1.09, 40.26], [-0.13, 0.97, 38.78], [-4.88, 5.1, 37.33], [-0.12, 0.98, 35.88], [-6.08, -1.05, 34.45], [-0.08, 0.92, 33.0], [-4.84, 5.07, 31.75], [-7.09, -3.8, 30.21], [-4.89, 0.97, 42.98], [-0.12, 5.1, 41.69], [-6.08, 3.03, 40.26], [-0.13, 5.1, 38.78], [-4.88, 0.98, 37.33], [-0.12, 5.1, 35.88], [-6.08, 3.0, 34.45], [-0.04, 5.07, 32.86], [-4.69, 1.22, 31.43], [-0.04, 2.84, 28.94]], "relaxed_positions_A": [[-4.76, -0.0, 7.42], [-2.38, 1.37, 8.07], [-4.76, 2.75, 9.16], [-2.38, 1.37, 11.04], [-4.76, 2.75, 12.04], [-4.76, 0.0, 13.02], [-4.76, 2.75, 14.96], [-4.76, 0.0, 15.93], [-2.38, 1.38, 16.91], [-4.76, 0.0, 18.85], [-2.38, 1.38, 19.82], [-4.76, 2.75, 20.8], [-2.38, 1.38, 22.74], [-4.76, 2.75, 23.71], [-4.79, 0.01, 24.8], [-4.59, 2.74, 26.56], [-4.86, 0.04, 27.91], [-2.45, 1.37, 29.35], [-7.14, 4.13, 7.42], [-4.76, 5.5, 8.07], [-7.14, -1.38, 9.16], [-4.76, 5.5, 11.04], [-7.15, -1.38, 12.04], [0.0, 0.0, 13.02], [-7.15, -1.38, 14.96], [0.0, 0.0, 15.93], [-4.76, -2.75, 16.91], [0.0, 0.0, 18.85], [-4.76, -2.75, 19.82], [-7.15, -1.38, 20.8], [-4.76, -2.75, 22.74], [0.0, 2.75, 23.71], [-7.13, 4.1, 24.74], [-0.03, 2.68, 26.51], [-7.14, 3.97, 27.69], [-4.74, 5.57, 29.06], [-2.38, 4.13, 7.42], [-0.0, 5.5, 8.07], [-2.38, 6.87, 9.16], [-7.14, 1.37, 11.04], [-2.38, 6.88, 12.04], [-2.38, 4.13, 13.02], [-2.38, 6.88, 14.96], [-2.38, 4.13, 15.93], [0.0, 5.5, 16.91], [-2.38, 4.13, 18.85], [0.0, 5.5, 19.82], [-2.38, 6.88, 20.8], [0.0, 5.5, 22.74], [-2.38, 6.88, 23.71], [-2.36, 4.14, 24.82], [-2.54, -1.4, 26.53], [-2.32, 4.18, 27.97], [-7.12, 1.31, 29.74], [-1.29, 7.13, 43.02], [-3.67, -1.12, 41.73], [-2.48, 0.94, 40.29], [-3.68, -1.12, 38.82], [-1.29, 7.14, 37.37], [-3.67, -1.11, 35.92], [-2.46, 0.94, 34.45], [-3.83, -1.05, 33.04], [-1.54, 6.97, 31.66], [-2.16, 6.86, 29.01], [-1.29, 3.01, 43.02], [-3.67, 3.01, 41.73], [-2.48, 5.07, 40.29], [-3.68, 3.01, 38.82], [-1.29, 3.01, 37.37], [-3.67, 3.01, 35.92], [-2.45, 5.05, 34.5], [-3.53, 3.02, 33.04], [-1.03, 2.87, 31.53], [-4.89, 2.7, 29.05], [-4.86, 5.07, 43.02], [-0.1, 0.94, 41.73], [-6.06, -1.12, 40.29], [-0.1, 0.95, 38.82], [-4.86, 5.07, 37.37], [-0.1, 0.95, 35.92], [-6.09, -1.08, 34.47], [-0.07, 0.84, 33.05], [-4.82, 4.98, 31.82], [-7.1, -3.79, 30.23], [-4.86, 0.94, 43.02], [-0.1, 5.07, 41.73], [-6.06, 3.01, 40.29], [-0.1, 5.07, 38.82], [-4.86, 0.95, 37.37], [-0.1, 5.07, 35.92], [-6.07, 2.96, 34.53], [-0.04, 5.06, 32.91], [-4.71, 1.19, 31.51], [-0.02, 2.87, 28.99]], "largest_force_eV_per_A": 0.017}, "notes_on_the_results": {"warnings": ["r²SCAN all but closes Mg₂Sn's gap, so its edges are less sure.", "The Fermi level has reached r²SCAN's own conduction band, whose carriers hold it back, so the barriers are less sure. The edges are read just behind the relaxed atoms.", "A negative barrier's size isn't reliable, since the edges were corrected after the charge had settled, and the k-mesh misses the band's extremum. It means that there is little or no barrier, and that the other is about the gap.", "The joined cell has rearranged, moving an atom of Pd in PdTe by 2.5 Å, and another search could end elsewhere.", "The crystals have begun to react or mix, and the values include that. These atoms have lost at least half of their shortest bonds to their own crystal, and are bonded to the other: 2 Pd of PdTe (from Te to Mg).", "Alone, the slab of PdTe has rearranged, moving an atom of Pd by 2.7 Å. Its bare levels are that slab's, and the work is measured against it."]}, "run_times": ["structure search with the learned potential PET-MAD and D3 (94 atoms): 272 s on 16 vCPUs (AMD EPYC).", "r²SCAN+rVV10 potentials and edges of a bulk crystal in our DFT code (3 atoms): 4 s on 16 vCPUs (AMD EPYC).", "HSE06 band edges of a bulk crystal in our DFT code (3 atoms): 6 s on 16 vCPUs (AMD EPYC).", "r²SCAN+rVV10 relaxation of a slab in our DFT code, 5 runs (40 to 94 atoms): 29 to 188 s each on 16 vCPUs (AMD EPYC, Intel Xeon).", "r²SCAN+rVV10 single point of a slab in our DFT code, 5 runs (40 to 94 atoms): 38 to 860 s each on 16 vCPUs (AMD EPYC, Intel Xeon)."]}